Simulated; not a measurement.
{"material": "Fm-3m HfO₂(111) on Pnma SrY₂O₄(100)", "family": "junctions of semiconductors and insulators", "design": {"substrate": "SrY2O4", "film": "HfO2 Fm-3m", "fit": 1}, "method": "One abrupt interface between two stoichiometric slabs in vacuum, at 0 K, with the film strained to the substrate. Indices are on the axes of each space group's standard setting. Each crystal was relaxed beforehand in r²SCAN+rVV10 in VASP. The learned potential PET-MAD ranked its faces and endings, and with D3 chose the arrangement, and but for magnetic metals and some other magnets set the film's thinning and inner displacements and each slab's far face, which DFT holds as they are. r²SCAN+rVV10 in our DFT code (PAW, 480 eV, dipole correction) relaxed up to 6 Å on each side of the interface, and the same atoms of each slab alone, for up to three pairs of endings. The values are those of the pair with the highest work of separation less the cost of its two cuts, which is the potential's less what the bare slabs gain in DFT. Band edges are those of the unstrained bulk crystals in HSE06, plus any spin–orbit shift from r²SCAN in VASP, lined up by the atoms' potentials in each slab's middle, and followed to the interface along any field there.", "check_against_measurements": {"summary": "The valence offsets were compared with published measurements on 103 pairs, whatever face was measured, and the conduction offsets on 40, many of them derived from measured gaps. They were 0.91 and 0.93 eV off (root mean square). Half of the valence offsets were within 0.38 eV, but 19 missed by over 1 eV, and the worst by 3.9 eV. Sorted afterwards, those with a face that is said to be made neutral by a partly filled plane, or with a warning of a field, did no better than predicting no change, and those with a gap of over 6 eV were about 1.2 eV off. The work and the dipole are unchecked. About a fifth of the library was added after this comparison: most of its magnets, ordered alloys and semimetals, every crystal of over 24 atoms, and those with Pr, Nd or a noble gas.", "properties": {"valence offset": {"bar": "missed, with a mean error in a change of 0.92 eV, against a bar of 0.35 and 1.76 for predicting no change", "least_change_taken_as_resolved": "0.95 eV"}, "conduction offset": {"bar": "missed, with a mean error in a change of 0.70 eV, against a bar of 0.35 and 1.42 for predicting no change", "least_change_taken_as_resolved": "0.95 eV"}}}, "known_limit": "Our DFT code often warns that a k-mesh, which is shifted off Γ, lacks the crystal's symmetry. For 107 bulk crystals with that warning, the HSE06 gaps were within 0.1 eV of VASP's. Its effect on the slabs is untested.", "warnings": ["Only those faces of SrY₂O₄ that have small cells were tried, so it may have one of lower energy.", "Nothing tests how far the two crystals would react in time, or whether this interface could be grown. Other faces, endings or oxygen contents can give very different values."], "caution": "Some of these results are doubtful; see the notes after them.", "substrate": {"formula": "SrY2O4", "space_group": "Pnma", "lattice_lengths_A": [10.03, 3.404, 11.889], "face": "(100)", "cells_in_the_ending": 1, "outer_planes_before_relaxing": "Sr, O at 0.4 Å, O at 1.2 Å, Y₂O at 1.7 Å (the cut goes through a plane of Sr₂, and leaves it partly filled, with Sr)", "on_the_relaxed_bare_face": "each element's outermost atom lies at a depth of 0.0 Å for Sr, 0.2 Å for O and 1.4 Å for Y", "hse06_gap_eV": 5.3, "r2scan_rvv10_gap_without_spin_orbit_coupling_eV": 4.25, "spin_orbit_coupling_included": true, "bare_ionisation_energy_eV": 5.04, "bare_electron_affinity_eV": -0.26}, "film": {"formula": "HfO2", "space_group": "Fm-3m", "lattice_lengths_A": [5.038, 5.038, 5.038], "face": "(111)", "cells_in_the_ending": 1, "outer_planes_before_relaxing": "O, Hf at 0.7 Å, O at 1.5 Å, O at 2.9 Å", "on_the_relaxed_bare_face": "each element's outermost atom lies at a depth of 0.0 Å for O and 0.9 Å for Hf", "note": "The lattice lengths are the unstrained crystal's, and the bare levels the strained film's.", "hse06_gap_eV": 5.43, "r2scan_rvv10_gap_without_spin_orbit_coupling_eV": 4.29, "spin_orbit_coupling_included": true, "bare_ionisation_energy_eV": 8.08, "bare_electron_affinity_eV": 2.65}, "fit": "4 cells of HfO₂(111) on 1 of SrY₂O₄(100), with [10-1] along [010], in 40.5 Å² and 140 atoms; the film is strained by −3.7% and −4.5% in the plane and +5.3% along its normal", "values": {"valence_offset_eV": -1.04, "conduction_offset_eV": -0.91, "work_of_separation_J_per_m2": 1.28, "shortest_distance_across_A": 2.0, "interface_dipole_eV": 1.99, "alignment": "staggered (type II), with the lower conduction edge in HfO₂ and the higher valence edge in SrY₂O₄"}, "standard_errors": {}, "definitions": {"valence_offset_eV": "The film's valence edge less the substrate's.", "conduction_offset_eV": "The film's conduction edge less the substrate's.", "work_of_separation_J_per_m2": "The energy to part the interface into two relaxed slabs, with the film still strained.", "shortest_distance_across_A": "The shortest distance between an atom of the substrate and one of the film.", "interface_dipole_eV": "How far joining raises the film's levels against the substrate's, from where a common vacuum level puts them."}, "search": ["the learned potential PET-MAD, with D3's dispersion, relaxed 32 placings, and has a work of separation of 1.41 J/m² for this one", "SrY₂O₄ ends, before relaxing and in one cell of its face, in Sr, O at 0.4 Å, O at 1.2 Å, Y₂O at 1.7 Å (the cut goes through a plane of Sr₂, and leaves it partly filled, with Sr)", "HfO₂ ends, before relaxing and in one cell of its face, in O, Hf at 0.7 Å, O at 1.5 Å, O at 2.9 Å"], "other_endings": [], "bonding": "shortest distance across 2.00 Å (Hf–O, the film's atom first); contacts within 1.17 times their covalent radii and 0.7 Å of both atoms' shortest: Hf–O 2.5 per nm² at 2.00 Å, O–Sr 4.9 per nm² at 2.57 Å, O–Y 2.5 per nm² at 2.79 Å, Hf–Sr 2.5 per nm² at 3.11 Å", "structure": {"cell_A": [[3.404, 0.0, 0.0], [0.0, 11.888, 0.0], [0.0, 0.0, 56.0]], "symbols": "Sr O O Y Y O O O O Y Y O O Sr Sr O O Y Y O O O O Y Y O O Sr Sr O O Y Y O O O O Y Y O O Sr Sr O O Y Y O O O O Y Y O O Sr O Hf O O Hf O O Hf O O Hf O O Hf O O Hf O O Hf O O Hf O O Hf O O Hf O O Hf O O Hf O O Hf O O Hf O O Hf O O Hf O O Hf O O Hf O O Hf O O Hf O O Hf O O Hf O O Hf O O Hf O O Hf O O Hf O O Hf O O Hf O", "substrate_atoms": 56, "positions_from_the_learned_potential_A": [[2.56, 1.92, 7.22], [0.85, 3.63, 7.46], [0.85, 0.22, 8.12], [2.55, 4.66, 8.68], [2.55, 10.6, 8.84], [2.55, 6.8, 8.84], [0.85, 9.46, 9.46], [2.55, 2.53, 9.66], [0.85, 4.97, 10.25], [0.85, 1.36, 10.31], [0.85, 7.28, 10.12], [2.55, 11.65, 10.73], [2.55, 8.06, 11.64], [0.85, 10.02, 12.01], [2.55, 4.23, 12.0], [0.85, 2.06, 12.4], [0.85, 5.71, 13.25], [2.55, 1.33, 13.74], [2.55, 7.26, 13.75], [2.55, 10.97, 13.77], [0.85, 8.52, 14.37], [2.55, 3.37, 14.67], [0.85, 0.92, 15.27], [0.85, 4.63, 15.29], [0.85, 10.56, 15.3], [2.55, 6.18, 15.79], [2.55, 9.8, 16.64], [0.85, 7.73, 17.0], [2.55, 1.78, 17.05], [0.85, 3.86, 17.41], [0.85, 0.23, 18.26], [2.55, 4.62, 18.75], [2.55, 10.57, 18.76], [2.55, 6.87, 18.78], [0.85, 9.32, 19.38], [2.55, 2.57, 19.68], [0.85, 5.02, 20.28], [0.85, 1.31, 20.31], [0.85, 7.27, 20.31], [2.55, 11.66, 20.8], [2.55, 8.05, 21.62], [0.85, 10.18, 22.12], [2.55, 4.1, 22.05], [0.85, 2.11, 22.39], [0.85, 5.71, 23.27], [2.55, 1.37, 23.91], [2.55, 7.28, 23.69], [2.55, 10.96, 23.92], [0.85, 8.54, 24.37], [2.55, 3.52, 24.54], [0.85, 0.96, 25.21], [0.85, 4.62, 25.24], [0.85, 10.74, 25.49], [2.55, 6.15, 25.69], [2.55, 9.68, 26.74], [0.85, 7.68, 26.64], [0.85, 3.01, 48.78], [0.85, 1.03, 47.9], [2.55, 2.02, 47.11], [0.85, 1.02, 45.68], [2.55, 2.01, 44.88], [0.85, 3.01, 44.08], [2.55, 2.0, 42.6], [0.85, 2.99, 41.8], [0.85, 1.02, 41.0], [0.85, 2.99, 39.53], [0.85, 1.01, 38.74], [2.55, 2.01, 37.94], [0.85, 1.01, 36.47], [2.55, 2.0, 35.67], [0.85, 3.0, 34.88], [2.55, 1.9, 33.29], [0.85, 2.94, 32.57], [0.85, 1.01, 31.56], [0.85, 3.07, 30.29], [0.85, 1.08, 29.38], [2.55, 2.11, 28.62], [2.55, 5.98, 48.78], [2.55, 4.0, 47.9], [0.85, 5.0, 47.11], [2.55, 3.99, 45.68], [0.85, 4.99, 44.88], [2.55, 5.98, 44.08], [0.85, 4.97, 42.6], [2.55, 5.97, 41.8], [2.55, 3.99, 41.0], [2.55, 5.96, 39.53], [2.55, 3.99, 38.74], [0.85, 4.98, 37.94], [2.55, 3.98, 36.47], [0.85, 4.98, 35.67], [2.55, 5.97, 34.88], [0.85, 5.05, 33.29], [2.55, 5.99, 32.6], [2.55, 3.94, 31.8], [2.55, 5.94, 30.45], [2.55, 4.03, 29.59], [0.85, 5.06, 28.61], [0.85, 8.96, 48.78], [0.85, 6.97, 47.9], [2.55, 7.97, 47.11], [0.85, 6.96, 45.68], [2.55, 7.96, 44.88], [0.85, 8.95, 44.08], [2.55, 7.95, 42.6], [0.85, 8.94, 41.8], [0.85, 6.96, 41.0], [0.85, 8.94, 39.53], [0.85, 6.96, 38.74], [2.55, 7.95, 37.94], [0.85, 6.95, 36.47], [2.55, 7.95, 35.67], [0.85, 8.94, 34.88], [2.55, 7.89, 33.48], [0.85, 9.0, 32.77], [0.85, 7.22, 31.69], [0.85, 9.15, 29.52], [0.85, 7.0, 29.65], [2.55, 7.55, 28.52], [2.55, 0.04, 48.78], [2.55, 9.94, 47.9], [0.85, 10.94, 47.11], [2.55, 9.94, 45.68], [0.85, 10.93, 44.88], [2.55, 0.03, 44.08], [0.85, 10.92, 42.6], [2.55, 0.02, 41.8], [2.55, 9.93, 41.0], [2.55, 0.02, 39.53], [2.55, 9.93, 38.74], [0.85, 10.92, 37.94], [2.55, 9.93, 36.47], [0.85, 10.92, 35.67], [2.55, 0.03, 34.88], [0.85, 11.01, 33.28], [2.55, 11.82, 32.31], [2.55, 9.78, 31.82], [2.55, 11.75, 30.09], [2.55, 10.06, 28.73], [0.85, 11.37, 28.08]], "relaxed_positions_A": [[2.56, 1.92, 7.22], [0.85, 3.63, 7.46], [0.85, 0.22, 8.12], [2.55, 4.66, 8.68], [2.55, 10.6, 8.84], [2.55, 6.8, 8.84], [0.85, 9.46, 9.46], [2.55, 2.53, 9.66], [0.85, 4.97, 10.25], [0.85, 1.36, 10.31], [0.85, 7.28, 10.12], [2.55, 11.65, 10.73], [2.55, 8.06, 11.64], [0.85, 10.02, 12.01], [2.55, 4.23, 12.0], [0.85, 2.06, 12.4], [0.85, 5.71, 13.25], [2.55, 1.33, 13.74], [2.55, 7.26, 13.75], [2.55, 10.97, 13.77], [0.85, 8.52, 14.37], [2.55, 3.37, 14.67], [0.85, 0.92, 15.27], [0.85, 4.63, 15.29], [0.85, 10.56, 15.3], [2.55, 6.18, 15.79], [2.55, 9.8, 16.64], [0.85, 7.73, 17.0], [2.55, 1.78, 17.05], [0.85, 3.86, 17.41], [0.85, 0.23, 18.26], [2.55, 4.62, 18.75], [2.55, 10.57, 18.76], [2.55, 6.87, 18.78], [0.85, 9.32, 19.38], [2.55, 2.57, 19.68], [0.85, 5.02, 20.28], [0.85, 1.31, 20.31], [0.85, 7.27, 20.31], [2.55, 11.66, 20.8], [2.55, 8.07, 21.63], [0.85, 10.17, 22.07], [2.55, 4.08, 22.0], [0.85, 2.1, 22.41], [0.85, 5.72, 23.26], [2.55, 1.36, 23.9], [2.55, 7.28, 23.67], [2.55, 10.93, 23.93], [0.85, 8.52, 24.4], [2.55, 3.5, 24.52], [0.85, 0.93, 25.22], [0.85, 4.62, 25.17], [0.85, 10.71, 25.45], [2.55, 6.14, 25.7], [2.55, 9.67, 26.79], [0.85, 7.64, 26.65], [0.85, 3.02, 48.85], [0.85, 1.03, 47.97], [2.55, 2.03, 47.18], [0.85, 1.03, 45.75], [2.55, 2.02, 44.95], [0.85, 3.01, 44.14], [2.55, 2.01, 42.67], [0.85, 3.0, 41.87], [0.85, 1.02, 41.07], [0.85, 3.0, 39.6], [0.85, 1.02, 38.81], [2.55, 2.01, 38.01], [0.85, 1.02, 36.54], [2.55, 2.01, 35.74], [0.85, 3.0, 34.94], [2.55, 1.9, 33.37], [0.85, 2.94, 32.61], [0.85, 1.02, 31.63], [0.85, 3.08, 30.36], [0.85, 1.07, 29.43], [2.55, 2.1, 28.69], [2.55, 5.99, 48.85], [2.55, 4.01, 47.97], [0.85, 5.0, 47.18], [2.55, 4.0, 45.75], [0.85, 4.99, 44.95], [2.55, 5.98, 44.14], [0.85, 4.98, 42.67], [2.55, 5.97, 41.87], [2.55, 4.0, 41.07], [2.55, 5.97, 39.6], [2.55, 3.99, 38.81], [0.85, 4.99, 38.01], [2.55, 3.99, 36.54], [0.85, 4.98, 35.74], [2.55, 5.98, 34.94], [0.85, 5.07, 33.36], [2.55, 6.0, 32.64], [2.55, 3.95, 31.89], [2.55, 5.94, 30.52], [2.55, 4.04, 29.63], [0.85, 5.06, 28.68], [0.85, 8.96, 48.85], [0.85, 6.98, 47.97], [2.55, 7.97, 47.18], [0.85, 6.97, 45.75], [2.55, 7.96, 44.95], [0.85, 8.96, 44.14], [2.55, 7.95, 42.67], [0.85, 8.95, 41.87], [0.85, 6.97, 41.07], [0.85, 8.94, 39.6], [0.85, 6.96, 38.81], [2.55, 7.96, 38.01], [0.85, 6.96, 36.54], [2.55, 7.95, 35.74], [0.85, 8.95, 34.94], [2.55, 7.89, 33.56], [0.85, 9.01, 32.82], [0.85, 7.23, 31.76], [0.85, 9.15, 29.59], [0.85, 7.02, 29.69], [2.55, 7.55, 28.57], [2.55, 0.05, 48.85], [2.55, 9.95, 47.97], [0.85, 10.95, 47.18], [2.55, 9.94, 45.75], [0.85, 10.94, 44.95], [2.55, 0.04, 44.14], [0.85, 10.92, 42.67], [2.55, 0.03, 41.87], [2.55, 9.94, 41.07], [2.55, 0.03, 39.6], [2.55, 9.94, 38.81], [0.85, 10.93, 38.01], [2.55, 9.93, 36.54], [0.85, 10.93, 35.74], [2.55, 0.03, 34.94], [0.85, 11.02, 33.35], [2.55, 11.83, 32.35], [2.55, 9.78, 31.89], [2.55, 11.75, 30.17], [2.55, 10.05, 28.75], [0.85, 11.36, 28.16]], "largest_force_eV_per_A": 0.04}, "notes_on_the_results": {"warnings": ["SrY₂O₄'s bare levels, and so the dipole, are those of its partly filled plane, and may be far from a real surface's. So may the line-up, where the crystals hardly bond.", "In the slab of HfO₂, the elements' potentials have shifted from the bulk's by amounts that differ by 0.33 eV, and their mean places its edges."]}, "run_times": ["structure search with the learned potential PET-MAD and D3 (140 atoms): 287 s on 16 vCPUs (Intel Xeon).", "r²SCAN+rVV10 potentials and edges of a bulk crystal in our DFT code, 2 runs (3 to 28 atoms): 7 to 9 s each on 16 vCPUs (AMD EPYC, Intel Xeon).", "HSE06 band edges of a bulk crystal in our DFT code (28 atoms): 7 s on 60 vCPUs (AMD EPYC).", "HSE06 band edges of a bulk crystal in our DFT code (3 atoms): 8 s on 16 vCPUs (Intel Xeon).", "r²SCAN+rVV10 relaxation of a slab in our DFT code, 3 runs (56 to 140 atoms): 54 to 634 s each on 16 vCPUs (AMD EPYC).", "r²SCAN+rVV10 single point of a slab in our DFT code, 3 runs (56 to 140 atoms): 26 to 132 s each on 16 vCPUs (AMD EPYC)."]}